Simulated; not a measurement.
{"material": "amorphous Si₆₆Al₂₂Y₁₂ oxynitride with 11% N", "family": "silicate, aluminate and oxynitride glasses", "design": {"Al": 22, "Mg": 0, "Sr": 0, "La": 0, "Y": 12, "Sc": 0, "Ta": 0, "Ti": 0, "nitrogen": 11}, "nominal_atomic_percent": {"Si": 24.14, "Al": 8.04, "Y": 4.39, "O": 56.45, "N": 6.98}, "method": "One small cell of this glass, which a learned potential quenched from the melt. r²SCAN in the DFT code relaxed the atoms without spin, in a cell whose volume the potential had set, and HSE06 was run on the result. A gap lies between a cell's highest filled and lowest empty levels at Γ, so tail and defect states count. The formation energy is from the elements' crystals and O₂ and N₂ molecules, with no correction. The quench is many orders of magnitude faster than any real melt's, and the glass has no hydrogen or pores, so a deposited film may be denser or lighter. This composition may crystallise, unmix or lose nitrogen when it is really melted.", "check_against_measurements": "None of these values has been checked against measurements.", "atoms_in_the_cell": {"Al": 7, "N": 5, "O": 47, "Si": 19, "Y": 4}, "shows_crystalline_order": false, "formation_energy_ev_per_atom": -2.848, "r2scan_gap_ev": 4.521, "hse06_gap_ev": 5.489, "relaxation": {"converged": true, "steps": 6, "energy_change_ev": -0.086, "largest_force_left_ev_per_angstrom": 0.039}, "structure_from_the_learned_potential": {"cubic_cell_side_angstrom": 10.356, "positions_angstrom": {"Al": [[7.443, 8.555, 8.239], [3.64, 6.315, 0.972], [9.677, 8.34, 6.735], [6.117, 6.742, 3.342], [0.391, 4.77, 9.938], [3.445, 5.862, 6.439], [8.534, 1.097, 9.625]], "N": [[7.511, 6.982, 9.906], [5.107, 5.887, 2.026], [9.023, 1.242, 5.971], [1.62, 3.741, 9.018], [7.305, 5.703, 4.387]], "O": [[0.123, 6.529, 9.918], [5.401, 0.141, 2.808], [4.24, 3.19, 2.116], [1.997, 1.246, 9.667], [0.37, 9.645, 7.037], [3.446, 7.378, 7.275], [3.679, 4.874, 10.314], [7.469, 7.402, 2.351], [9.818, 4.715, 6.014], [3.65, 10.037, 4.638], [2.213, 1.457, 2.807], [8.049, 9.908, 9.098], [7.225, 2.255, 9.012], [4.398, 2.686, 9.092], [1.167, 9.371, 0.088], [3.316, 9.547, 8.725], [2.125, 6.38, 1.812], [3.411, 2.319, 4.647], [5.725, 8.209, 8.147], [3.884, 4.796, 7.786], [6.986, 3.514, 5.431], [9.809, 2.081, 8.893], [1.119, 0.671, 4.914], [6.278, 0.19, 5.269], [0.22, 5.876, 3.568], [6.063, 3.938, 0.272], [3.695, 10.082, 0.834], [2.027, 4.104, 3.249], [6.848, 5.202, 7.317], [8.996, 3.228, 3.618], [5.807, 1.281, 0.525], [1.93, 5.713, 5.643], [6.667, 3.664, 2.72], [4.876, 5.521, 5.467], [8.024, 9.053, 6.496], [8.534, 9.886, 4.043], [0.333, 9.602, 2.581], [0.365, 4.399, 1.281], [8.925, 7.382, 7.949], [9.058, 8.585, 0.984], [10.166, 7.347, 5.419], [6.244, 9.082, 0.773], [1.208, 1.789, 7.145], [5.511, 8.183, 4.136], [9.091, 4.766, 9.043], [4.118, 7.337, 9.919], [9.44, 0.795, 0.864]], "Si": [[3.297, 3.958, 9.041], [5.258, 10.296, 1.229], [2.554, 10.14, 10.027], [9.008, 6.412, 9.27], [5.243, 9.749, 4.25], [4.115, 8.166, 8.477], [5.837, 2.492, 9.836], [5.467, 4.254, 1.829], [7.662, 4.04, 3.942], [1.078, 2.176, 8.719], [0.388, 5.772, 5.274], [6.404, 5.108, 5.749], [3.048, 2.894, 3.131], [7.9, 0.013, 5.486], [0.256, 0.734, 6.361], [1.188, 5.202, 2.394], [2.644, 0.887, 4.346], [7.495, 8.044, 0.855], [10.246, 9.708, 1.026]], "Y": [[9.852, 1.295, 3.33], [5.716, 5.769, 9.124], [9.386, 7.927, 3.353], [8.564, 3.429, 7.229]]}}, "structure_relaxed_by_dft": {"cubic_cell_side_angstrom": 10.356, "positions_angstrom": {"Al": [[7.434, 8.549, 8.251], [3.628, 6.316, 0.977], [9.674, 8.324, 6.725], [6.14, 6.752, 3.321], [0.373, 4.764, 9.927], [3.419, 5.885, 6.441], [8.534, 1.101, 9.611]], "N": [[7.537, 7.009, 9.91], [5.139, 5.898, 1.986], [9.045, 1.233, 5.973], [1.617, 3.748, 9.005], [7.261, 5.692, 4.397]], "O": [[0.137, 6.529, 9.918], [5.385, 0.185, 2.803], [4.235, 3.197, 2.133], [2.001, 1.256, 9.69], [0.374, 9.619, 7.044], [3.415, 7.431, 7.229], [3.668, 4.853, 10.352], [7.519, 7.405, 2.355], [9.795, 4.721, 6.021], [3.684, 10.049, 4.674], [2.253, 1.448, 2.833], [8.049, 9.907, 9.1], [7.216, 2.253, 8.993], [4.401, 2.71, 9.063], [1.164, 9.373, 0.059], [3.328, 9.568, 8.717], [2.123, 6.364, 1.833], [3.432, 2.339, 4.674], [5.717, 8.17, 8.153], [3.872, 4.878, 7.833], [6.956, 3.517, 5.449], [9.817, 2.085, 8.883], [1.148, 0.673, 4.933], [6.315, 0.192, 5.243], [0.198, 5.839, 3.556], [6.059, 3.898, 0.28], [3.675, 10.056, 0.849], [2.015, 4.081, 3.258], [6.8, 5.19, 7.33], [8.975, 3.222, 3.64], [5.795, 1.232, 0.471], [1.901, 5.686, 5.654], [6.648, 3.65, 2.735], [4.834, 5.518, 5.463], [8.023, 9.05, 6.496], [8.576, 9.875, 4.05], [0.363, 9.633, 2.554], [0.372, 4.39, 1.266], [8.921, 7.361, 7.935], [9.083, 8.595, 0.997], [10.147, 7.339, 5.395], [6.23, 9.055, 0.813], [1.247, 1.752, 7.164], [5.514, 8.208, 4.084], [9.082, 4.779, 9.032], [4.077, 7.317, 9.887], [9.451, 0.801, 0.842]], "Si": [[3.294, 3.985, 9.047], [5.242, 10.279, 1.228], [2.554, 10.136, 10.016], [9.024, 6.423, 9.27], [5.263, 9.77, 4.237], [4.099, 8.166, 8.454], [5.826, 2.475, 9.815], [5.464, 4.251, 1.829], [7.633, 4.03, 3.963], [1.086, 2.179, 8.722], [0.367, 5.767, 5.259], [6.356, 5.104, 5.754], [3.058, 2.891, 3.159], [7.927, 0.001, 5.483], [0.277, 0.714, 6.379], [1.188, 5.18, 2.395], [2.677, 0.902, 4.378], [7.516, 8.058, 0.866], [10.26, 9.732, 1.01]], "Y": [[9.862, 1.311, 3.36], [5.713, 5.784, 9.18], [9.447, 7.949, 3.31], [8.536, 3.448, 7.211]]}}, "run_times": ["a learned potential's quench at 7 K/ps in LAMMPS, 4 melts to a run, 4 runs (399 to 402 atoms): 3,777 to 5,844 s each on 4 vCPUs (AMD EPYC).", "a learned potential's quench of 6 small cells in LAMMPS (82 atoms): 241 s on 4 vCPUs (AMD EPYC).", "r²SCAN relaxation, 6 runs (77 to 82 atoms): 23 to 87 s each on 16 vCPUs (AMD EPYC, Intel Xeon).", "r²SCAN single point, 6 runs (77 to 82 atoms): 6 to 14 s each on 16 vCPUs (AMD EPYC, Intel Xeon).", "HSE06 single point, 6 runs (77 to 82 atoms): 13 to 30 s each on 16 vCPUs (AMD EPYC, Intel Xeon)."]}